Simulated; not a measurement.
{"formula": "Sr2NiGe2", "space_group": "C2/m", "property": "plasma frequency and Fermi velocity", "method": {"name": "r²SCAN", "program": "The DFT code and BoltzTraP2 26.3.1", "known_error": "In our tests on 28 metals, its plasma frequencies missed the measured ones by 13% in the median and were mostly too high, most of all in the magnets Fe and FeSn, at 1.7 and 2.6 times the measured."}, "notes": ["BoltzTraP2 interpolated the bands from 663 irreducible k-points. The sums over the Fermi surface are at 300 K, without spin–orbit coupling. The plasma frequency is Drude's, unscreened. All electrons are taken to have one mean free path λ, which isn't calculated. Correlations that make electrons heavier are left out."], "structure": {"cell": {"a": 11.754, "b": 4.332, "c": 10.831, "beta": 118.74}, "sites": [["Sr", "4i", -0.0002, 0, 0.3376], ["Sr", "4i", 0.1873, 0, 0.1082], ["Ni", "4i", 0.2895, 0, 0.652], ["Ge", "4i", 0.3072, 0, 0.4349], ["Ge", "4i", 0.4984, 0, 0.1226]], "relaxed_in": "r²SCAN", "starting_structure": "a guess, made by putting other elements into a structure that a learned potential had relaxed, and scaling its cell"}, "values": {"plasma_frequency_eV": 3.11, "rms_fermi_velocity_1e5_m_per_s": 3.87, "resistivity_times_mean_free_path_1e-16_ohm_m2": 22.0, "lowest_plasma_frequency_eV": 1.82, "highest_plasma_frequency_eV": 4.02, "resistivity_times_mean_free_path_along_best_axis_1e-16_ohm_m2": 13.3, "resistivity_times_mean_free_path_along_worst_axis_1e-16_ohm_m2": 53.6}, "ground_state": {"method": "r²SCAN", "program": "dft", "energy_above_hull_meV_per_atom": 93, "magnetic_order": "none"}, "notes_on_the_results": {"notes": ["The plasma frequency is 4.02 eV along b, 3.08 at 8° from the normal to the ab plane and 1.82 at 8° from a, with a root mean square of 3.11. On their own k-mesh, these sums have 0.60 states per eV and atom at the Fermi level.", "The resistivity times λ is 13.3 × 10⁻¹⁶ Ω m² along b, 23.5 at 10° from the normal to the ab plane and 53.6 at 10° from a, with a harmonic mean of 22.0."]}, "run_times": {"this_property": ["r²SCAN single point with band energies, 5 runs (10 atoms, 200 k-points): from 13 s (bands at 112 k-points) to 29 s (bands at 320 k-points) on 16 vCPUs (AMD EPYC), summing to 1.7 min.", "BoltzTraP2, band interpolation and Boltzmann transport, 3 runs (10 atoms, 6 bands): from 3 s (112 irreducible k-points) to 4 s (663 irreducible k-points) on 4 vCPUs (AMD EPYC), summing to 11 s.", "Together these used 27 vCPU-minutes."]}}